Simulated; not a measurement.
{"formula": "MoRu2", "space_group": "P6_3/mmc", "property": "orbital make-up of the electronic states", "method": {"name": "r²SCAN, with Löwdin's projections of the states", "program": "our DFT code", "known_error": "In our tests on 61 crystals, our DFT code and VASP agreed within 0.05 eV on a centre and 1 point on a share nine times in ten, but another choice of orbitals often changes a share by 10 to 60% of itself, and typically moves a centre by 0.1 eV, or by 0.3 for an early metal's d and 0.7 for a metal's p."}, "notes": ["Our DFT code projects the states on free atoms' orbitals, made orthogonal by Löwdin's method, and our own script averages over energy, so counts and shares are approximate.", "A shell's centre is the mean energy of the middle 80% of its filled states, over all its element's atoms, and its marks are the means around their 10% and 90% points. Its count includes its share of the bonds, so a formally empty shell has one too.", "Energies are from the Fermi level, and states are counted down to −12 eV, or −17 for Mo 4d. A shell may have gaps between its marks, so its centre is a mean and needn't be a level. Weight in a distant band can pull a mark far out, and the centre too.", "Densities of states are of both spins, and are converged to about 5%, except beside narrow peaks and in dips. Those at the Fermi level are averaged over about 0.1 eV, so beside a steep edge they take in its tail.", "The rest of the states lies in shells that aren't named, such as most elements' outer s, or in no orbital, as between the atoms. Most metals' empty p shells aren't projected on, so their neighbours' counts and shares take in part of that weight."], "caution": "The crystal's structure or ground state is in some doubt; see the notes after the results.", "values": {"filled_shells": {"Mo 4d": {"electrons_per_atom": 5.1, "centre_eV": -2.46, "lower_mark_eV": -5.1, "upper_mark_eV": -0.5}, "Ru 4d": {"electrons_per_atom": 7.1, "centre_eV": -3.46, "lower_mark_eV": -5.7, "upper_mark_eV": -0.8}}, "states_at_the_fermi_level_per_eV_per_atom": 1.11, "mean_states_per_eV_per_atom_in_ranges_from_the_fermi_level": {"−1.5 to 0 eV": 1.07, "−0.3 to 0 eV": 1.04, "0 to 0.3 eV": 0.92, "0 to 1.5 eV": 1.07}, "shares_at_the_fermi_level_percent": {"Ru 4d": 63, "Mo 4d": 32, "the rest": 5}, "states_at_the_fermi_level_per_eV_per_atom_of_its_element": {"Mo 4d": 1.05, "Ru 4d": 1.06}}, "structure": {"cell": {"a": 5.055, "c": 8.008}, "sites": [["Mo", "4f", "1/3", "2/3", -0.0814], ["Ru", "2a", 0, 0, 0], ["Ru", "6h", 0.1754, 0.3508, 0.25]], "relaxed_in": "r²SCAN", "starting_structure": "a guess, made by putting other elements into another crystal's structure, and relaxing or resizing it with learned potentials"}, "ground_state": {"method": "r²SCAN", "program": "our DFT code", "energy_above_hull_meV_per_atom": 282, "magnetic_order": "none"}, "notes_on_the_results": {"notes": ["Within 1.5 eV of the Fermi level the density of states, per eV and atom and averaged over about 0.1 eV, is highest (1.30) at +1.30 eV. Within 1.5 eV of the Fermi level it is lowest (0.84) at +0.20 eV.", "The remaining notes are on the crystal's structure and ground state.", "The crystal's relaxation moved far from the starting structure."]}, "run_times": {"this_property": ["Our DFT code, r²SCAN single point with density of states (12 atoms, 320 k-points, 1,800-point k-mesh for the density of states): 26 s on 16 vCPUs (Intel Xeon)."]}}